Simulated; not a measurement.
{"film": "amorphous In–Ga–Zn oxide (In:Ga:Zn = 1:4:1)", "defect": "one added Cl", "series": "Added Cl atoms in amorphous In–Ga–Zn oxide (In:Ga:Zn = 1:4:1), from site to site", "method": "Plane-wave PAW DFT in our DFT code, at the one k-point (¼, ¼, ¼) and at the film's own fixed lattice. r²SCAN found the structures, with the middle of a smooth cutoff at 330 eV in the searches and then at 540 eV. HSE06, DD-PBE0 and HISS are single points at those structures, at 510 eV. DD-PBE0 has 1/ε∞ = 0.294 of exact exchange, by the film's calculated ε∞, and HISS is a double range-separated hybrid. An even number of electrons was relaxed without spin, and then tested for a lower magnetic state in r²SCAN, but not in the hybrids. \"HSE06, relaxed\" is no single point, but has each structure converged again in HSE06. At each charge DFT relaxed starting structures about the site. Where a first round of those gave a form of the wanted sort, with an even number of electrons, a learned potential proposed more. The lowest form of that sort was taken, which needn't be the lowest in the cell. Where hops were searched, it then settled, step by step, into any lower minimum that it reaches with its charge kept, either over less than 0.2 eV or, if that minimum is no hop away, by a way no higher than its lowest hop. The film wasn't annealed about it. Only the ion Cl⁻ was searched, between the film's atoms or in the place of an O that it pushes out. The first starts lay within about 3.5 Å of the chosen O, and were followed wherever they relaxed to. A hop moves the defect by over 1.5 Å, or changes which anions are bonded to each other. It keeps its charge all the way, and in r²SCAN has a barrier back of at least 0.15 eV. Ways on which the charge leaves for a band weren't aimed at, and don't count. A move of under 2.5 Å counts only if the ion both loses a metal and gains one. Changing places with an O was hardly searched. A hop may only cross the void that it's in, and leaving that can take several times as much, so the lowest doesn't show how mobile it is. A hop's barrier is r²SCAN's highest saddle over the start, with no zero-point energy or correction for images. Where it has several, those within 0.1 eV of that one were tested too, and some lower ones, as where its prefactor is large. Its rate adds the waiting time over any of them that lengthens the wait by a quarter or more in some method. An untested one may still be the slowest. A rate is along that one way, and counts no time in any minimum but the start. A hop's end may fall further. A single hop may be undone, so these aren't the activation energies of diffusion. Climbing-image nudged elastic bands (NEBs) ran towards the likeliest neighbouring minima. A saddle was sought at each hump, and any that converged was relaxed down both sides, until saddles, or NEBs with no hump, joined the two ends, or a few rounds had run. The lowest hops found are given, with each sort of end in turn. Rates are from harmonic transition-state theory with quantum modes and no thermal expansion, times Skodje and Truhlar's tunnelling factor for a parabolic barrier. A prefactor is one saddle's rate divided by exp(−barrier/kT), so it includes the zero-point energy, which the barrier leaves out. Every method's rate has r²SCAN's prefactor, in which any other mode within 15 cm⁻¹ of zero counts as 15. The modes are the whole cell's, at the lower cutoff. Structures and charges are r²SCAN's. A way that was still unjoined after a few rounds of NEBs was dropped, unless those put it under every joined hop, in which case more were run. In, Ga and Zn count as bonded to O, F or N within 2.65, 2.35 and 2.5 Å, and to Cl within 0.35 more. Two anions are bonded within 2.1 Å, or 2.3 with Cl. A metal's count of O leaves out an added O₂. Its bond to O is broken or made if it passes that length by 0.15 Å on both sides.", "film's_making": "The film is modelled by 8 cubic, periodic and stoichiometric cells of 174 atoms, with no surface and no hydrogen of their own. A learned potential cooled each from a melt, at 10 K/ps from 1,900 to 700 K, at no pressure. r²SCAN relaxed the cells to zero pressure, though a cube keeps a shear stress of about 1 GPa, and aged them: it put a vacancy (neutral, and +2) or a proton at each O, or a hydride beside each metal atom, relaxed, undid that and relaxed again, and kept any form that was over 0.04 eV lower with no O–O or metal–metal bond. A wider search can still find lower ones. A sputtered or ALD film isn't made so, and its structure may differ.", "known_errors": "At 14 sites of seven such defects in two compositions, r²SCAN's search was repeated with about twice the starts and paths. Two, of F and Cl in an O's place, found lower starts and hadn't ended. Of the others' 14 lowest barriers, eight stayed within 0.05 eV, and six fell, by 3 to 23%, so a lower hop is often missed. Converged again in cells four times as large, in r²SCAN at the lower cutoff, 13 barriers moved by 0.06 eV (root mean square; 4% of their mean), and one of them by about 20%. Another, which moves 26 atoms, didn't converge there. At the same structures, 94 r²SCAN barriers, none of them O₂'s, differed in VASP by 0.05 eV (root mean square; 4% of their mean), and the oxide ion's by 9%. Against the RPA at the same structures, 131 barriers of F, Cl, N₂ and the oxide ion differed by 8% in r²SCAN, 4% in HSE06, 5% in DD-PBE0 and 14% in HISS (root mean squares, over their mean of 1.3 eV). These defects' prefactors weren't tested, and nor was the harmonic approximation.", "lab_check": "We know of no measured barrier or rate that is surely this defect's, so these values are unchecked.", "cell": {"atoms": "In12 Ga48 Zn12 O102", "side_Å": 12.91, "film's_density_g/cm³": 5.53}, "site": "cell 1, site 158, an O that was chosen at random, apart from its cell's others", "charges": [{"charge": "−1", "start": {"it_is": "a chloride ion", "its_anions": [{"atom": "Cl", "its_metals_(and_how_many_O_each_has)": "Zn at 2.24 Å (4 O), Zn at 2.50 Å (3 O)", "Bader_charge_e": -0.64}]}, "search": "63 relaxations at neighbouring places, 66 NEBs and 55 saddles, some of which may be the same", "hops": [{"hop": "Cl moves to another place", "its_move_Å": 4.09, "its_metals": {"kept": "none", "lost": "Zn2", "gained": "InGa"}, "saddles_on_the_way": 1, "film's_change": {"furthest_move": "Cl by 4.09 Å", "move_over_0.5_Å": "1 Cl and 3 O", "bonds_broken": "1 In–O", "bonds_made": "2 Zn–O"}, "saddle": {"its_unstable_mode_moves_most": "Cl", "its_anions": [{"atom": "Cl", "its_metals_(and_how_many_O_each_has)": "Zn at 2.47 Å (3 O), Ga at 2.59 Å (4 O)", "Bader_charge_e": -0.69}], "atoms_within_3.5_Å_of_the_moving_Cl_xyz": "Cl 0.00 0.00 0.00; Zn -1.81 -1.52 -0.71; Ga 0.08 0.60 -2.52; O -1.65 -0.16 -2.17; O 1.71 -0.20 2.21; Zn -2.15 1.56 -1.04; O 1.75 2.42 0.69; O -0.86 -3.03 0.08; Ga 2.87 -0.91 1.00; O 1.88 1.10 -2.37; Ga 2.61 1.80 -0.83; O -0.60 2.29 -2.33", "imaginary_wavenumber_cm⁻¹": 103}, "end": {"it_is": "a chloride ion", "its_anions": [{"atom": "Cl", "its_metals_(and_how_many_O_each_has)": "Ga at 2.42 Å (4 O), In at 2.45 Å (5 O)", "Bader_charge_e": -0.64}]}, "end_over_the_start_eV": {"r²SCAN": 0.4, "HSE06": 0.34, "DD-PBE0": 0.31, "HISS": 0.28, "HSE06, relaxed": 0.34}, "barrier_eV": {"r²SCAN": 1.21, "HSE06": 1.21, "DD-PBE0": 1.2, "HISS": 1.26, "HSE06, relaxed": 1.21}, "barrier's_range_across_methods": {"eV": 0.07, "percent_of_their_mean": 5}, "zero-point_change_eV": 0.01, "rates": {"100 °C": {"prefactor_THz": 4.2, "log10_of_the_rate_per_second": {"r²SCAN": -3.8, "HSE06": -3.7, "DD-PBE0": -3.5, "HISS": -4.4, "HSE06, relaxed": -3.7}, "range_in_decades": 0.9}, "250 °C": {"prefactor_THz": 4.5, "log10_of_the_rate_per_second": {"r²SCAN": 1.0, "HSE06": 1.0, "DD-PBE0": 1.1, "HISS": 0.5, "HSE06, relaxed": 1.0}, "range_in_decades": 0.6}, "400 °C": {"prefactor_THz": 4.7, "log10_of_the_rate_per_second": {"r²SCAN": 3.6, "HSE06": 3.6, "DD-PBE0": 3.7, "HISS": 3.2, "HSE06, relaxed": 3.6}, "range_in_decades": 0.5}}}, {"hop": "Cl moves to another place", "its_move_Å": 4.07, "its_metals": {"kept": "Zn", "lost": "Zn", "gained": "Ga2"}, "saddles_on_the_way": 5, "film's_change": {"furthest_move": "Cl by 4.07 Å", "move_over_0.5_Å": "1 Cl, 2 O, 1 Zn and 1 Ga", "bonds_broken": "2 Ga–O and 2 Zn–O", "bonds_made": "1 Ga–O and 4 Zn–O"}, "saddle": {"its_unstable_mode_moves_most": "Cl", "its_anions": [{"atom": "Cl", "its_metals_(and_how_many_O_each_has)": "Zn at 2.38 Å (4 O), Ga at 2.45 Å (4 O), In at 2.60 Å (4 O), Ga at 2.67 Å (4 O)", "Bader_charge_e": -0.66}], "atoms_within_3.5_Å_of_the_moving_Cl_xyz": "Cl 0.00 0.00 0.00; Zn -2.08 -1.14 0.13; Ga 1.08 -1.94 -1.03; In 0.56 1.86 1.72; Ga 0.97 1.74 -1.77; O 2.30 -0.43 -1.29; O -0.81 -2.48 -0.67; O -1.50 1.98 1.24; O -2.70 0.25 -1.11; O 1.44 2.57 -0.13; O 2.33 0.61 1.84; Ga 3.17 0.07 0.30; In -2.16 2.34 -0.68; O -0.61 2.78 -1.96", "imaginary_wavenumber_cm⁻¹": 88}, "end": {"it_is": "a chloride ion", "its_anions": [{"atom": "Cl", "its_metals_(and_how_many_O_each_has)": "Ga at 2.23 Å (4 O), Ga at 2.61 Å (4 O), Zn at 2.80 Å (4 O)", "Bader_charge_e": -0.68}]}, "end_over_the_start_eV": {"r²SCAN": 1.04, "HSE06": 0.99, "DD-PBE0": 0.99, "HISS": 0.98, "HSE06, relaxed": 0.99}, "barrier_eV": {"r²SCAN": 1.81, "HSE06": 1.91, "DD-PBE0": 1.96, "HISS": 2.13, "HSE06, relaxed": 1.9}, "barrier's_range_across_methods": {"eV": 0.32, "percent_of_their_mean": 17}, "zero-point_change_eV": -0.04, "rates": {"100 °C": {"prefactor_THz": 10.0, "log10_of_the_rate_per_second": {"r²SCAN": -11.4, "HSE06": -12.8, "DD-PBE0": -13.4, "HISS": -15.8, "HSE06, relaxed": -12.7}, "range_in_decades": 4.3}, "250 °C": {"prefactor_THz": 8.6, "log10_of_the_rate_per_second": {"r²SCAN": -4.5, "HSE06": -5.4, "DD-PBE0": -5.9, "HISS": -7.6, "HSE06, relaxed": -5.4}, "range_in_decades": 3.1}, "400 °C": {"prefactor_THz": 8.1, "log10_of_the_rate_per_second": {"r²SCAN": -0.6, "HSE06": -1.4, "DD-PBE0": -1.7, "HISS": -3.0, "HSE06, relaxed": -1.3}, "range_in_decades": 2.4}}}], "barriers_of_the_other_hops_that_were_found,_in_r²SCAN_at_the_lower_cutoff_eV": [2.34, 2.45, 2.61, 2.91, 2.97, 3.56], "notes": ["While its hops were searched, it settled 0.53 eV under the first search's lowest form, in r²SCAN, and they start from there."]}], "note_on_the_runs": "A run of rough relaxations has up to four, with the time of all and the steps of the longest.", "run_times": ["rough r²SCAN relaxations of a search, in our DFT code, 18 runs (175 atoms): 206 to 1,408 s each on 4 vCPUs (AMD EPYC, AMD EPYC 9755, Intel Xeon).", "rough r²SCAN bands, with their saddles and descents, in our DFT code, 66 runs (175 atoms): 171 to 5,068 s each on 4 vCPUs (AMD EPYC, AMD EPYC 9755, Intel Xeon).", "r²SCAN saddle search and single point, in our DFT code, 2 runs (175 atoms): 317 to 360 s each on 8 vCPUs (AMD EPYC 9755, Intel Xeon 6975P-C).", "single points in HSE06, DD-PBE0, HISS, with the search for lower states, in our DFT code, 4 runs (175 atoms): 40 s each on one H100.", "HSE06 saddle search and single point, in our DFT code, 2 runs (175 atoms): 30 to 31 s each on one H100.", "r²SCAN relaxation and single point, in our DFT code, 2 runs (175 atoms): 223 to 261 s each on 8 vCPUs (AMD EPYC 9755).", "HSE06 relaxation and single point, in our DFT code, 2 runs (175 atoms): 22 to 24 s each on one H100.", "the whole cell's rough r²SCAN force constants, by finite differences, in our DFT code, 3 runs (175 atoms): 181 to 191 s each on one H100."]}